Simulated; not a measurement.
{"series": "Pairs of P on a site of Si with a defect between the sites in β-Si3N4, at the charge 0", "what_changes": "the partner", "about": "These values are gathered from the members' own records, and the series may have further members that aren't given here. A pair of members is compared in the methods that have both. The methods disagree on it if two put it in opposite orders, each by more than any stated margin, and it's otherwise too close to tell if one is within that margin. Signs are counted likewise. A percentage is null where the mean size is within the margin. Agreement between methods doesn't show that they're right.", "quantities": [{"quantity": "the relaxation volume, in Å³", "methods_and_checks": ["Plane-wave PAW DFT, from supercells' stresses, with each method on its own lattice. Against measurements, and as a share of their mean size, HSE06 missed the volumes of 12 dopants in Si, Ge, GaAs and diamond by 20% on average, the pressure shifts of 16 levels in Si, Ge, GaAs and InP by 19%, and the traceless dipoles of 6 defects in Si and diamond by 26%, with every clear sign right. Most of those levels' shifts are largely the band's own. No other host was checked, and so no oxide or nitride."], "members": [{"member": "an interstitial H", "HSE06": 2.4, "DD-r²SCAN": 2.3, "r²SCAN": 2.5}, {"member": "an interstitial O", "HSE06": 2.2, "DD-r²SCAN": 2.1, "r²SCAN": 2.2}], "agreement": {"margin": 0.7, "all methods": {"on_each_member's_sign": {"agree": 2, "disagree": 0}, "on_each_pair's_order": {"agree": 0, "disagree": 0, "too_close_to_tell": 1}}, "DD-r²SCAN against HSE06": {"on_each_member's_sign": {"agree": 2, "disagree": 0}, "on_each_pair's_order": {"agree": 0, "disagree": 0, "too_close_to_tell": 1}, "mean_difference": -0.1, "mean_absolute_difference_as_percent_of_the_mean_size": 4.3, "mean_absolute_difference_in_changes_between_members_as_percent_of_their_mean_size": null}, "r²SCAN against HSE06": {"on_each_member's_sign": {"agree": 2, "disagree": 0}, "on_each_pair's_order": {"agree": 0, "disagree": 0, "too_close_to_tell": 1}, "mean_difference": 0.05, "mean_absolute_difference_as_percent_of_the_mean_size": 2.2, "mean_absolute_difference_in_changes_between_members_as_percent_of_their_mean_size": null}}}]}